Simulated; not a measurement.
{"property": "segregation of a dopant, solute or vacancy to a planar fault", "host": "AlN", "host_structure": "wurtzite", "fault": "I1 stacking fault on (0 0 0 1)", "guest": "Mg on a site of Al, at a charge of −1", "series": ["Guests on sites of Al at the I1 stacking fault on (0 0 0 1) in wurtzite AlN"], "definition": "A segregation energy is that of the cell with the guest at a site, less that with it at the reference, 13.4 Å from the fault's middle. A negative one means that the fault binds the guest. The cell has a uniform background of opposite charge, and no free carriers. The record is for this charge alone, which needn't be the stable one. The fault is polar: in r²SCAN an electron's potential energy steps by −0.291 eV across it, as the height rises towards the cation face. So a negative guest lies 0.291 eV higher anywhere below the fault, until free carriers screen the step. Its energies are shifted to count from the crystal on the other side, with the repeated cell's own field taken out. Every method takes r²SCAN's step, so they agree more than they otherwise would.", "method": "r²SCAN, with plane waves and PAW, in a fixed periodic cell of 264 sites, in which the faults lie 27 Å apart and the guest 10.8 Å from its images. The learned potential PET-MAD, which knows no charge, relaxed 24 starts, with the guest or its neighbours pushed off each site. r²SCAN relaxed every atom, from each ideal site, shaken and without symmetry. The plane waves faded out smoothly about a cutoff of 510 eV, with Gaussian smearing of 0.01 eV, and energies are taken to zero width. The k-mesh was 2×2×1, shifted off Γ. The DFT code's search for lower electronic states ran on each final structure, and included magnetic ones. HSE06 and PBEsol repeated the main sites as single points on r²SCAN's structures, at 480 and 480 eV. The structures were scaled by 1.002 for PBEsol, which brings the pure host to that functional's own volume. There is no spin–orbit coupling, and no vibration or temperature. Neighbours are listed out to 2.30 Å, or to 1.22 times the nearest one's distance if that is more.", "known_errors": "No segregation energy has been checked against a measurement. Wider or longer cells moved ten guests' energies by 0.003 eV (3%) on average, and at most by 0.019. A search with about three times the starts, and harder shakes, changed one of 32 cases drawn at random by over 0.01 eV: an interstitial H, by 0.08. None of those guests had a lone pair.", "segregation_energy_on_the_site_nearest_the_fault's_middle_eV": {"r2SCAN": 0.205, "HSE06": 0.204, "PBEsol": 0.206}, "agreement": "The methods agree on the sign. They span 0.002, or 1% of their mean size.", "lowest_site_near_the_fault": {"height_ang": 4.04, "segregation_energy_eV": {"r2SCAN": 0.004, "HSE06": 0.002, "PBEsol": 0.008}}, "sites": [{"height_ang": -0.96, "segregation_energy_eV": {"r2SCAN": 0.205, "HSE06": 0.204, "PBEsol": 0.206}, "r2SCAN": {"without_the_guest": {"stacking": "cubic", "neighbours_ang": "3 N at 1.889, 1 N at 1.911", "bader_charge_e": 2.5}, "neighbours_ang": "3 N at 2.023, 1 N at 2.066", "move_off_the_site_ang": 0.0, "bader_charge_e": 1.69, "gap_on_a_mesh_that_misses_the_band_edges_eV": 4.88}}, {"height_ang": 1.55, "segregation_energy_eV": {"r2SCAN": 0.086, "HSE06": 0.082, "PBEsol": 0.083}, "r2SCAN": {"without_the_guest": {"stacking": "hexagonal", "neighbours_ang": "3 N at 1.893, 1 N at 1.898", "bader_charge_e": 2.5}, "neighbours_ang": "3 N at 2.024, 1 N at 2.045", "move_off_the_site_ang": 0.01, "bader_charge_e": 1.69, "gap_on_a_mesh_that_misses_the_band_edges_eV": 5.0}}, {"height_ang": -3.45, "segregation_energy_eV": {"r2SCAN": 0.316}, "r2SCAN": {"without_the_guest": {"stacking": "hexagonal", "neighbours_ang": "3 N at 1.889, 1 N at 1.899", "bader_charge_e": 2.5}, "neighbours_ang": "3 N at 2.021, 1 N at 2.044", "move_off_the_site_ang": 0.01, "bader_charge_e": 1.69, "gap_on_a_mesh_that_misses_the_band_edges_eV": 4.84}}, {"height_ang": 4.04, "segregation_energy_eV": {"r2SCAN": 0.004, "HSE06": 0.002, "PBEsol": 0.008}, "r2SCAN": {"without_the_guest": {"stacking": "hexagonal", "neighbours_ang": "3 N at 1.889, 1 N at 1.898", "bader_charge_e": 2.5}, "neighbours_ang": "3 N at 2.021, 1 N at 2.051", "move_off_the_site_ang": 0.0, "bader_charge_e": 1.69, "gap_on_a_mesh_that_misses_the_band_edges_eV": 5.1}}, {"height_ang": 11.52, "segregation_energy_eV": {"r2SCAN": 0.0}, "r2SCAN": {"without_the_guest": {"stacking": "hexagonal", "neighbours_ang": "3 N at 1.889, 1 N at 1.898", "bader_charge_e": 2.5}, "neighbours_ang": "3 N at 2.021, 1 N at 2.051", "move_off_the_site_ang": 0.0, "bader_charge_e": 1.69, "gap_on_a_mesh_that_misses_the_band_edges_eV": 4.75}}, {"height_ang": -13.41, "role": "the reference", "stands_at_eV": 0.292, "r2SCAN": {"without_the_guest": {"stacking": "hexagonal", "neighbours_ang": "3 N at 1.889, 1 N at 1.898", "bader_charge_e": 2.5}, "neighbours_ang": "3 N at 2.021, 1 N at 2.051", "move_off_the_site_ang": 0.0, "bader_charge_e": 1.69, "gap_on_a_mesh_that_misses_the_band_edges_eV": 4.7}}], "clean_fault_r2SCAN": {"energy_mJ_per_m2": 105, "expansion_along_the_normal_ang": 0.036, "volume_for_each_site_ang3": 10.42}, "perfect_crystal_r2SCAN": {"space_group": "P6_3mc (186)", "unstrained_cell_to_which_the_indices_refer": {"a_ang": 3.107, "b_ang": 3.107, "c_ang": 4.979, "alpha": 90.0, "beta": 90.0, "gamma": 120.0}, "bulk_modulus_at_fixed_shape_and_sites_GPa": 211, "unstrained_gap_eV": 4.91}, "structures_r2SCAN": {"about": "The atoms are those nearest the guest, in Å from it, with z along the fault's normal.", "cell_ang": [[9.321, -5.382, 0.0], [0.0, 10.763, 0.0], [-1.554, 0.897, 27.42]], "at_a_height_of_-0.96_ang": ["Mg 0.000 0.000 0.000", "N 0.000 1.924 -0.625", "N -1.667 -0.962 -0.625", "N 1.667 -0.962 -0.625", "N 0.000 0.000 2.066", "Al 0.000 1.811 -2.472", "Al -1.568 -0.905 -2.472", "Al 1.568 -0.905 -2.472", "N 0.000 0.000 -3.068", "Al -1.549 0.894 2.532", "Al 1.550 0.894 2.532", "Al 0.000 -1.789 2.532", "Al 1.546 2.703 -0.001", "Al 3.114 -0.012 -0.001", "Al -1.568 -2.691 -0.001", "Al 1.568 -2.691 -0.001", "Al -3.114 -0.012 -0.001", "Al -1.547 2.703 -0.001"], "at_the_reference": ["Mg 0.000 0.000 0.000", "N 1.666 0.962 -0.620", "N 0.000 -1.924 -0.620", "N -1.666 0.962 -0.620", "N 0.000 0.000 2.051", "Al 1.567 0.905 -2.466", "Al 0.000 -1.810 -2.466", "Al -1.568 0.905 -2.466", "N 0.000 0.000 -3.063", "Al 1.548 0.894 2.508", "Al 0.000 -1.788 2.508", "Al -1.549 0.894 2.508", "Al 1.569 2.689 0.005", "Al 3.114 0.015 0.005", "Al -1.544 -2.704 0.005", "Al 1.544 -2.704 0.005", "Al -3.114 0.015 0.005", "Al -1.570 2.689 0.005"]}, "run_times": ["r²SCAN relaxation of the perfect crystal, in the DFT code (4 atoms): 10 s on 8 vCPUs (AMD EPYC).", "r²SCAN relaxation of a fault, with single points of it and of the perfect crystal, in the DFT code, 2 runs (22 to 38 atoms): 43 to 101 s each on 16 vCPUs (AMD EPYC).", "a search of a guest's sites and forms on the learned potential PET-MAD (264 atoms): 146 s on 16 vCPUs (AMD EPYC).", "r²SCAN runs of the wide cell without a guest, in the DFT code, 2 runs (264 atoms): 22 to 72 s each on 16 vCPUs (AMD EPYC).", "r²SCAN relaxation and single point of a guest at one site, in the DFT code, 6 runs (264 atoms): 263 to 360 s each on 16 vCPUs (AMD EPYC).", "HSE06 single points on r²SCAN's structures, in the DFT code (264 atoms): 74 s on one H100.", "PBEsol search for the perfect crystal's volume, in the DFT code (4 atoms): 4 s on 8 vCPUs (AMD EPYC).", "PBEsol single points on r²SCAN's structures, in the DFT code, 4 runs (264 atoms): 118 to 132 s each on 16 vCPUs (AMD EPYC)."]}